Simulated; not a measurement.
{"material": "Pm-3m CuAu₃(100) on F-43m TbNiSb(100)", "family": "metals on semiconductors and insulators", "design": {"substrate": "TbNiSb", "film": "CuAu3", "fit": 1}, "method": "One abrupt interface between two stoichiometric slabs in vacuum, at 0 K, with the film strained to the substrate. Indices are on the axes of each space group's standard setting. Each crystal was relaxed beforehand in r²SCAN+rVV10 in VASP. The learned potential PET-MAD ranked its faces and endings, and with D3 chose the arrangement, and but for magnetic metals and some other magnets set the film's thinning and inner displacements and each slab's far face, which DFT holds as they are. r²SCAN+rVV10 in our DFT code (PAW, 480 eV, dipole correction) relaxed up to 6 Å on each side of the interface, and the same atoms of each slab alone, for up to three pairs of endings. The values are those of the pair with the highest work of separation less the cost of its two cuts, which is the potential's less what the bare slabs gain in DFT. Band edges are those of the unstrained bulk crystals in HSE06, plus any spin–orbit shift from r²SCAN in VASP, lined up by the atoms' potentials in each slab's middle, and followed to the interface along any field there.", "check_against_measurements": {"summary": "The barriers were compared with published measurements on 249 pairs, whatever face was measured and with a pair's two barriers related by its measured gap, and were 0.45 eV off for electrons and 0.53 for holes (root mean square), with the largest misses on wide gaps. Their differences between two substrates under one metal beat predicting none, though for electrons only narrowly without the gaps of over 5 eV, but those between two metals on one substrate didn't: they were 0.44 eV off against 0.38, though 70% of those measured at 0.2 eV or more had the right sign. The works were compared with those of 62 pairs, mostly from liquid drops on ceramics or glass and then raised by 28% (the median by which the solid metals' calculated surface energies exceed their liquids' measured surface tensions), and were 0.76 J/m² too high on average, most of all on nitrides, SiC and diamond, and their differences were worse than predicting none (1.04 against 0.54 J/m²). The dipole is unchecked. Where two metals' barriers were calculated to differ by 0.65 eV or more, the measured difference was typically a third of that, so a ranking of metals is the calculation's, and may not hold in real contacts. The 25 electron barriers that were calculated at 0.6 eV or less, with 1.5 eV or more for holes, were 0.5 eV too low on average. About a fifth of the library was added after this comparison: most of its magnets, ordered alloys and semimetals, every crystal of over 24 atoms, and those with Pr, Nd or a noble gas. Eleven electron barriers with those metals, seven of them Cr's, were then 0.77 eV off, or 0.43 without Cr on BN, which was 2.2 eV too low. Three more were stopped unfinished.", "properties": {"electron barrier": {"bar": "missed, with an error in a change of substrate of 0.63 eV, against a bar of 0.40 and 1.31 for predicting no change", "least_change_taken_as_resolved": "0.65 eV"}, "hole barrier": {"bar": "missed, with an error in a change of substrate of 0.80 eV, against a bar of 0.40 and 1.71 for predicting no change", "least_change_taken_as_resolved": "0.8 eV"}}, "failed": {"a barrier's change between two metals on one substrate": "an error of 0.44 eV, against a bar of 0.40 and 0.38 for predicting no change", "work of separation": "an error in a change of 1.04 J/m², against a bar of 0.45 and 0.54 for predicting no change"}}, "known_limit": "Against measurements of liquid metals on crystals with a gap, this method's works of separation did worse than predicting no change. They are those of ideal, clean faces, and can be many times the measured ones, above all on diamond, SiC and nitrides. Where our DFT code holds a lanthanide's 4f shell in the core, it uses pslibrary's PAW files with an added f projector. That projector was set by agreement with VASP, so a repeat in VASP isn't wholly independent.", "warnings": ["The 4f electrons of Tb are held in the core, as for a trivalent atom, by pslibrary's PAW files with an added f projector that was set by agreement with VASP.", "Nothing tests how far the two crystals would react in time, or whether this interface could be grown. Other faces, endings or oxygen contents can give very different values."], "caution": "Some of these results are doubtful; see the notes after them.", "substrate": {"formula": "TbNiSb", "space_group": "F-43m", "lattice_lengths_A": [6.316, 6.316, 6.316], "face": "(100)", "cells_in_the_ending": 2, "outer_planes_before_relaxing": "Ni, Tb₂Sb₂ at 1.6 Å", "on_the_relaxed_bare_face": "each element's outermost atom lies at a depth of 0.0 Å for Ni, 1.1 Å for Sb and 1.1 Å for Tb", "hse06_gap_eV": 0.45, "r2scan_rvv10_gap_without_spin_orbit_coupling_eV": 0.43, "spin_orbit_coupling_included": true, "bare_ionisation_energy_eV": 3.89, "bare_electron_affinity_eV": 3.45}, "film": {"formula": "CuAu3", "space_group": "Pm-3m", "lattice_lengths_A": [3.999, 3.999, 3.999], "face": "(100)", "cells_in_the_ending": 1, "outer_planes_before_relaxing": "CuAu, Au₂ at 2.0 Å", "on_the_relaxed_bare_face": "each element's outermost atom lies at a depth of 0.0 Å for Au and 0.2 Å for Cu", "note": "The lattice lengths are the unstrained crystal's, and the bare levels the strained film's.", "bare_work_function_eV": 4.95}, "fit": "5 cells of CuAu₃(100) on 4 of TbNiSb(100), with [02-1] along [01-1], in 79.8 Å² and 144 atoms; the film is strained by −0.1% and −0.1% in the plane and +0.4% along its normal", "values": {"electron_barrier_eV": 0.27, "hole_barrier_eV": 0.18, "work_of_separation_J_per_m2": 2.49, "shortest_distance_across_A": 2.41, "interface_dipole_eV": 1.23}, "standard_errors": {}, "definitions": {"electron_barrier_eV": "The substrate's conduction edge less the Fermi level.", "hole_barrier_eV": "The Fermi level less the substrate's valence edge.", "work_of_separation_J_per_m2": "The energy to part the interface into two relaxed slabs, with the film still strained.", "shortest_distance_across_A": "The shortest distance between an atom of the substrate and one of the film.", "interface_dipole_eV": "How far joining raises the film's levels against the substrate's, from where a common vacuum level puts them."}, "search": ["the learned potential PET-MAD, with D3's dispersion, relaxed 32 placings of 2 pairs of endings, and has a work of separation of 2.57 J/m² for this one", "TbNiSb(100) is made neutral by a partly filled outer plane, and ends, before relaxing and in 2 cells of its face, in Ni, Tb₂Sb₂ at 1.6 Å", "CuAu₃ ends, before relaxing and in one cell of its face, in CuAu, Au₂ at 2.0 Å", "the potential has no spin, and was given Y in place of Tb"], "other_endings": ["in the same DFT with CuAu₃ ending in Au₂, CuAu at 2.0 Å, which ranks 0.16 J/m² behind: electron barrier 0.29 eV, hole barrier 0.15 eV, dipole +1.31 eV and work of separation 2.33 J/m², with a bare work function of 5.06 eV for CuAu₃ and Au–Ni nearest across (its joined cell's furthest atom, of Ni, moved 0.32 Å)"], "bonding": "shortest distance across 2.41 Å (Cu–Ni, the film's atom first); contacts within 1.17 times their covalent radii and 0.7 Å of both atoms' shortest: Cu–Ni 5.0 per nm² at 2.41–2.50 Å, Au–Ni 5.0 per nm² at 2.53–2.56 Å, Cu–Sb 2.5 per nm² at 2.78–2.83 Å, Au–Sb 2.5 per nm² at 2.80 Å, Au–Tb 5.0 per nm² at 2.87–3.02 Å, Cu–Tb 5.0 per nm² at 2.96–3.36 Å", "structure": {"cell_A": [[0.0, 8.932, 0.0], [-8.932, 0.0, 0.0], [0.0, 0.0, 46.08]], "symbols": "Ni Tb Sb Tb Sb Ni Ni Tb Sb Tb Sb Ni Ni Tb Sb Tb Sb Ni Ni Tb Sb Tb Sb Ni Ni Tb Sb Tb Sb Ni Ni Tb Sb Tb Sb Ni Ni Tb Sb Tb Sb Ni Ni Tb Sb Tb Sb Ni Ni Tb Sb Tb Sb Ni Ni Tb Sb Tb Sb Ni Ni Tb Sb Tb Sb Ni Ni Tb Sb Tb Sb Ni Ni Tb Sb Tb Sb Ni Ni Tb Sb Tb Sb Ni Au Au Cu Au Au Au Cu Au Au Au Cu Au Au Au Cu Au Au Au Cu Au Au Au Cu Au Au Au Cu Au Au Au Cu Au Au Au Cu Au Au Au Cu Au Au Au Cu Au Au Au Cu Au Au Au Cu Au Au Au Cu Au Au Au Cu Au", "substrate_atoms": 84, "positions_from_the_learned_potential_A": [[-2.23, 4.47, 6.69], [-0.09, 0.0, 7.87], [-2.24, 2.24, 7.82], [-8.85, 4.47, 7.87], [-6.7, 2.23, 7.82], [-8.93, 6.7, 9.44], [-0.0, 2.24, 9.44], [-2.23, 6.69, 11.0], [-8.93, 4.47, 11.0], [-2.24, 2.24, 11.0], [-0.01, 0.0, 11.0], [-2.23, 4.47, 12.56], [-6.7, 4.47, 12.56], [-0.0, 0.0, 14.14], [-2.23, 2.23, 14.14], [0.0, 4.47, 14.14], [-2.23, 6.7, 14.14], [0.0, 6.7, 15.72], [0.0, 2.23, 15.72], [-6.7, 2.23, 17.3], [0.0, 4.47, 17.3], [-2.23, 2.23, 17.3], [0.0, 0.0, 17.3], [-2.23, 4.47, 18.88], [-6.7, 4.47, 18.88], [-0.0, 0.0, 20.46], [-2.23, 2.23, 20.46], [0.0, 4.47, 20.46], [-6.7, 2.23, 20.46], [-8.93, 6.7, 22.04], [-8.93, 2.23, 22.04], [-6.71, 2.23, 23.58], [-0.01, 4.48, 23.64], [-6.7, 6.69, 23.59], [-8.93, 8.92, 23.64], [-2.23, 4.49, 25.2], [-6.72, 4.46, 25.15], [-0.04, 8.76, 26.89], [-2.11, 2.25, 26.65], [-8.9, 4.63, 26.89], [-6.83, 2.2, 26.66], [-0.02, 2.23, 28.14], [-6.7, 0.0, 6.69], [-4.55, 4.47, 7.87], [-6.7, 6.71, 7.82], [-4.38, 0.0, 7.87], [-2.24, 6.69, 7.82], [-4.47, 2.24, 9.44], [-4.47, 6.7, 9.44], [-6.7, 2.23, 11.0], [-4.46, 8.93, 11.0], [-6.7, 6.71, 11.0], [-4.48, 4.47, 11.0], [-6.7, 0.0, 12.56], [-2.23, 0.0, 12.56], [-4.47, 4.47, 14.14], [-6.7, 6.7, 14.14], [-4.47, 0.0, 14.14], [-6.7, 2.23, 14.14], [-4.47, 2.23, 15.72], [-4.47, 6.7, 15.72], [-2.23, 6.7, 17.3], [-4.47, 0.0, 17.3], [-6.7, 6.7, 17.3], [-4.47, 4.47, 17.3], [-6.7, 0.0, 18.88], [-2.23, 0.0, 18.88], [-4.47, 4.47, 20.46], [-6.7, 6.7, 20.46], [-4.47, 0.0, 20.46], [-2.23, 6.7, 20.46], [-4.47, 2.23, 22.04], [-4.47, 6.7, 22.04], [-2.24, 6.7, 23.59], [-4.47, 0.01, 23.63], [-2.23, 2.24, 23.58], [-4.47, 4.45, 23.63], [-6.7, 8.91, 25.19], [-2.21, 8.93, 25.16], [-4.53, 4.26, 26.84], [-6.58, 6.69, 26.69], [-4.41, 0.2, 26.85], [-2.36, 6.7, 26.71], [-4.49, 6.69, 28.08], [-6.3, 1.33, 39.39], [-7.19, 7.58, 39.39], [-8.09, 0.44, 37.45], [-5.41, 8.48, 37.41], [-6.3, 1.33, 35.41], [-7.2, 7.59, 35.42], [-8.1, 0.45, 33.4], [-5.4, 8.46, 33.43], [-6.31, 1.38, 31.48], [-7.22, 7.57, 31.44], [-8.06, 0.42, 29.62], [-5.51, 8.62, 29.44], [-2.72, 3.12, 39.39], [-3.62, 0.44, 39.39], [-4.51, 2.23, 37.45], [-1.83, 1.33, 37.41], [-2.73, 3.12, 35.41], [-3.62, 0.44, 35.42], [-4.51, 2.23, 33.43], [-1.79, 1.3, 33.42], [-2.71, 3.07, 31.49], [-3.62, 0.42, 31.44], [-4.5, 2.22, 29.54], [-2.04, 1.19, 29.27], [-4.51, 6.69, 39.39], [-5.4, 4.01, 39.39], [-6.3, 5.8, 37.45], [-3.62, 4.9, 37.41], [-4.51, 6.69, 35.41], [-5.41, 4.01, 35.42], [-6.31, 5.81, 33.4], [-3.63, 4.92, 33.43], [-4.52, 6.69, 31.37], [-5.4, 4.04, 31.46], [-6.36, 5.91, 29.42], [-3.53, 4.76, 29.46], [-0.94, 8.48, 39.39], [-1.83, 5.8, 39.39], [-2.73, 7.59, 37.45], [-0.05, 6.69, 37.41], [-0.94, 8.48, 35.41], [-1.84, 5.8, 35.42], [-2.72, 7.59, 33.39], [-0.05, 6.69, 33.42], [-0.95, 8.47, 31.34], [-1.81, 5.81, 31.45], [-2.68, 7.5, 29.47], [-0.07, 6.69, 29.14], [-8.08, 4.9, 39.39], [-0.05, 2.22, 39.39], [-0.94, 4.01, 37.45], [-7.19, 3.12, 37.41], [-8.09, 4.91, 35.41], [-0.05, 2.23, 35.42], [-0.93, 4.01, 33.4], [-7.24, 3.15, 33.41], [-8.08, 4.92, 31.31], [-0.05, 2.23, 31.32], [-0.97, 4.02, 29.61], [-6.95, 3.28, 29.28]], "relaxed_positions_A": [[-2.23, 4.47, 6.69], [-0.09, 0.0, 7.87], [-2.24, 2.24, 7.82], [-8.85, 4.47, 7.87], [-6.7, 2.23, 7.82], [-8.93, 6.7, 9.44], [-0.0, 2.24, 9.44], [-2.23, 6.69, 11.0], [-8.93, 4.47, 11.0], [-2.24, 2.24, 11.0], [-0.01, 0.0, 11.0], [-2.23, 4.47, 12.56], [-6.7, 4.47, 12.56], [0.0, 0.0, 14.14], [-2.23, 2.23, 14.14], [0.0, 4.47, 14.14], [-2.23, 6.7, 14.14], [0.0, 6.7, 15.72], [0.0, 2.23, 15.72], [-6.7, 2.23, 17.3], [0.0, 4.47, 17.3], [-2.23, 2.23, 17.3], [0.0, 0.0, 17.3], [-2.23, 4.47, 18.88], [-6.7, 4.47, 18.88], [0.0, 0.0, 20.46], [-2.23, 2.23, 20.46], [0.0, 4.47, 20.46], [-6.7, 2.23, 20.46], [-8.93, 6.7, 22.04], [-8.93, 2.23, 22.04], [-6.71, 2.23, 23.59], [-0.0, 4.47, 23.64], [-6.7, 6.7, 23.59], [-8.93, 8.92, 23.64], [-2.23, 4.49, 25.21], [-6.72, 4.46, 25.16], [-0.04, 8.78, 26.87], [-2.11, 2.26, 26.69], [-8.89, 4.62, 26.87], [-6.82, 2.21, 26.69], [-0.01, 2.23, 28.2], [-6.7, 0.0, 6.69], [-4.55, 4.47, 7.87], [-6.7, 6.71, 7.82], [-4.38, 0.0, 7.87], [-2.24, 6.69, 7.82], [-4.47, 2.24, 9.44], [-4.47, 6.7, 9.44], [-6.7, 2.23, 11.0], [-4.46, 8.93, 11.0], [-6.7, 6.71, 11.0], [-4.48, 4.47, 11.0], [-6.7, 0.0, 12.56], [-2.23, 0.0, 12.56], [-4.47, 4.47, 14.14], [-6.7, 6.7, 14.14], [-4.47, 0.0, 14.14], [-6.7, 2.23, 14.14], [-4.47, 2.23, 15.72], [-4.47, 6.7, 15.72], [-2.23, 6.7, 17.3], [-4.47, 0.0, 17.3], [-6.7, 6.7, 17.3], [-4.47, 4.47, 17.3], [-6.7, 0.0, 18.88], [-2.23, 0.0, 18.88], [-4.47, 4.47, 20.46], [-6.7, 6.7, 20.46], [-4.47, 0.0, 20.46], [-2.23, 6.7, 20.46], [-4.47, 2.23, 22.04], [-4.47, 6.7, 22.04], [-2.23, 6.7, 23.6], [-4.46, 0.01, 23.64], [-2.23, 2.24, 23.59], [-4.47, 4.46, 23.63], [-6.7, 8.91, 25.2], [-2.21, 8.93, 25.17], [-4.53, 4.27, 26.83], [-6.57, 6.7, 26.7], [-4.41, 0.19, 26.83], [-2.37, 6.69, 26.73], [-4.49, 6.7, 28.1], [-6.3, 1.33, 39.44], [-7.19, 7.58, 39.44], [-8.09, 0.44, 37.49], [-5.41, 8.48, 37.45], [-6.3, 1.33, 35.46], [-7.19, 7.59, 35.46], [-8.1, 0.46, 33.41], [-5.4, 8.45, 33.46], [-6.31, 1.37, 31.5], [-7.22, 7.57, 31.46], [-8.03, 0.4, 29.62], [-5.48, 8.63, 29.46], [-2.72, 3.12, 39.44], [-3.62, 0.44, 39.44], [-4.51, 2.23, 37.49], [-1.83, 1.33, 37.45], [-2.73, 3.12, 35.46], [-3.62, 0.44, 35.46], [-4.52, 2.22, 33.46], [-1.79, 1.31, 33.44], [-2.72, 3.08, 31.51], [-3.62, 0.42, 31.45], [-4.5, 2.22, 29.49], [-2.05, 1.16, 29.26], [-4.51, 6.69, 39.44], [-5.4, 4.01, 39.44], [-6.3, 5.8, 37.49], [-3.62, 4.9, 37.45], [-4.51, 6.69, 35.46], [-5.41, 4.01, 35.46], [-6.32, 5.79, 33.41], [-3.63, 4.94, 33.46], [-4.52, 6.69, 31.38], [-5.41, 4.04, 31.48], [-6.41, 5.97, 29.38], [-3.57, 4.76, 29.48], [-0.94, 8.47, 39.44], [-1.83, 5.79, 39.44], [-2.73, 7.59, 37.49], [-0.05, 6.69, 37.45], [-0.94, 8.48, 35.46], [-1.84, 5.8, 35.46], [-2.71, 7.6, 33.41], [-0.05, 6.69, 33.44], [-0.94, 8.47, 31.33], [-1.81, 5.81, 31.45], [-2.64, 7.48, 29.43], [-0.07, 6.69, 29.05], [-8.08, 4.9, 39.44], [-0.05, 2.22, 39.44], [-0.94, 4.01, 37.49], [-7.19, 3.12, 37.45], [-8.09, 4.91, 35.46], [-0.05, 2.23, 35.46], [-0.92, 4.0, 33.41], [-7.25, 3.14, 33.43], [-8.09, 4.92, 31.29], [-0.04, 2.23, 31.28], [-1.02, 4.04, 29.6], [-6.91, 3.33, 29.25]], "largest_force_eV_per_A": 0.016}, "notes_on_the_results": {"warnings": ["TbNiSb's bare levels, and so the dipole, are those of its partly filled plane, and may be far from a real surface's. So may the line-up, where the crystals hardly bond."]}, "run_times": ["structure search with the learned potential PET-MAD and D3 (144 atoms): 235 s on 16 vCPUs (AMD EPYC).", "r²SCAN+rVV10 potentials and edges of a bulk crystal in our DFT code (3 atoms): 6 s on 16 vCPUs (AMD EPYC).", "HSE06 band edges of a bulk crystal in our DFT code (3 atoms): 18 s on 16 vCPUs (AMD EPYC).", "r²SCAN+rVV10 relaxation of a slab in our DFT code, 5 runs (60 to 144 atoms): 34 to 481 s each on 16 vCPUs (AMD EPYC).", "r²SCAN+rVV10 single point of a slab in our DFT code, 5 runs (60 to 144 atoms): 90 to 660 s each on 16 vCPUs (AMD EPYC, Intel Xeon)."]}